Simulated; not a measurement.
{"material": "P6₃/mmc MoSe₂(0001) on Immm LiC(101)", "family": "junctions of semiconductors and insulators", "design": {"substrate": "LiC", "film": "MoSe2", "fit": 1}, "method": "One abrupt interface between two stoichiometric slabs in vacuum, at 0 K, with the film strained to the substrate. Indices are on the axes of each space group's standard setting. Each crystal was relaxed beforehand in r²SCAN+rVV10 in VASP. The learned potential PET-MAD ranked its faces and endings, and with D3 chose the arrangement, and but for magnetic metals and some other magnets set the film's thinning and inner displacements and each slab's far face, which DFT holds as they are. r²SCAN+rVV10 in our DFT code (PAW, 480 eV, dipole correction) relaxed up to 6 Å on each side of the interface, and the same atoms of each slab alone, for up to three pairs of endings. The values are those of the pair with the highest work of separation less the cost of its two cuts, which is the potential's less what the bare slabs gain in DFT. Band edges are those of the unstrained bulk crystals in HSE06, plus any spin–orbit shift from r²SCAN in VASP, lined up by the atoms' potentials in each slab's middle, and followed to the interface along any field there.", "check_against_measurements": {"summary": "The valence offsets were compared with published measurements on 103 pairs, whatever face was measured, and the conduction offsets on 40, many of them derived from measured gaps. They were 0.91 and 0.93 eV off (root mean square). Half of the valence offsets were within 0.38 eV, but 19 missed by over 1 eV, and the worst by 3.9 eV. Sorted afterwards, those with a face that is said to be made neutral by a partly filled plane, or with a warning of a field, did no better than predicting no change, and those with a gap of over 6 eV were about 1.2 eV off. The work and the dipole are unchecked. About a fifth of the library was added after this comparison: most of its magnets, ordered alloys and semimetals, every crystal of over 24 atoms, and those with Pr, Nd or a noble gas.", "properties": {"valence offset": {"bar": "missed, with a mean error in a change of 0.92 eV, against a bar of 0.35 and 1.76 for predicting no change", "least_change_taken_as_resolved": "0.95 eV"}, "conduction offset": {"bar": "missed, with a mean error in a change of 0.70 eV, against a bar of 0.35 and 1.42 for predicting no change", "least_change_taken_as_resolved": "0.95 eV"}}}, "known_limit": "Our DFT code often warns that a k-mesh, which is shifted off Γ, lacks the crystal's symmetry. For 107 bulk crystals with that warning, the HSE06 gaps were within 0.1 eV of VASP's. Its effect on the slabs is untested.", "warnings": ["Nothing tests how far the two crystals would react in time, or whether this interface could be grown. Other faces, endings or oxygen contents can give very different values."], "substrate": {"formula": "LiC", "space_group": "Immm", "lattice_lengths_A": [3.582, 4.812, 5.329], "face": "(101)", "cells_in_the_ending": 1, "outer_planes_before_relaxing": "Li, C₂ at 0.7 Å, Li at 1.4 Å, Li at 3.0 Å", "on_the_relaxed_bare_face": "each element's outermost atom lies at a depth of 0.0 Å for Li and 0.5 Å for C", "hse06_gap_eV": 4.64, "r2scan_rvv10_gap_without_spin_orbit_coupling_eV": 3.68, "spin_orbit_coupling_included": false, "bare_ionisation_energy_eV": 6.39, "bare_electron_affinity_eV": 1.75}, "film": {"formula": "MoSe2", "space_group": "P6_3/mmc", "lattice_lengths_A": [3.31, 3.31, 13.126], "face": "(0001)", "cells_in_the_ending": 1, "outer_planes_before_relaxing": "Se, Mo at 1.7 Å", "on_the_relaxed_bare_face": "each element's outermost atom lies at a depth of 0.0 Å for Se and 1.6 Å for Mo", "note": "The lattice lengths are the unstrained crystal's, and the bare levels the strained film's.", "hse06_gap_eV": 1.4, "r2scan_rvv10_gap_without_spin_orbit_coupling_eV": 1.0, "spin_orbit_coupling_included": true, "bare_ionisation_energy_eV": 5.42, "bare_electron_affinity_eV": 4.02}, "fit": "8 cells of MoSe₂(0001) on 5 of LiC(101), with [11-20] along [10-1], in 77.2 Å² and 236 atoms; the film is strained by +4.9% and −3.0% in the plane and +0.0% along its normal", "values": {"valence_offset_eV": 0.92, "conduction_offset_eV": -2.32, "work_of_separation_J_per_m2": 0.27, "shortest_distance_across_A": 2.98, "interface_dipole_eV": -0.05, "alignment": "straddling (type I), with the lower conduction edge in MoSe₂ and the higher valence edge in MoSe₂"}, "standard_errors": {}, "definitions": {"valence_offset_eV": "The film's valence edge less the substrate's.", "conduction_offset_eV": "The film's conduction edge less the substrate's.", "work_of_separation_J_per_m2": "The energy to part the interface into two relaxed slabs, with the film still strained.", "shortest_distance_across_A": "The shortest distance between an atom of the substrate and one of the film.", "interface_dipole_eV": "How far joining raises the film's levels against the substrate's, from where a common vacuum level puts them."}, "search": ["the learned potential PET-MAD, with D3's dispersion, relaxed 32 placings, and has a work of separation of 0.34 J/m² for this one", "LiC ends, before relaxing and in one cell of its face, in Li, C₂ at 0.7 Å, Li at 1.4 Å, Li at 3.0 Å", "MoSe₂ ends, before relaxing and in one cell of its face, in Se, Mo at 1.7 Å"], "other_endings": [], "bonding": "shortest distance across 2.98 Å (Se–Li, the film's atom first); contacts within 1.17 times their covalent radii and 0.7 Å of both atoms' shortest: none", "structure": {"cell_A": [[-5.138, 3.851, 0.0], [-9.784, -7.701, 0.0], [0.0, 0.0, 60.48]], "symbols": "Li C C Li Li C C Li Li C C Li Li C C Li Li C C Li Li C C Li Li C C Li Li C C Li Li C C Li Li C C Li Li C C Li Li C C Li Li C C Li Li C C Li Li C C Li Li C C Li Li C C Li Li C C Li Li C C Li Li C C Li Li C C Li Li C C Li Li C C Li Li C C Li Li C C Li Li C C Li Li C C Li Li C C Li Li C C Li Li C C Li Li C C Li Li C C Li Li C C Li Li C C Li Li C C Li Se Mo Se Se Mo Se Se Mo Se Se Mo Se Se Mo Se Se Mo Se Se Mo Se Se Mo Se Se Mo Se Se Mo Se Se Mo Se Se Mo Se Se Mo Se Se Mo Se Se Mo Se Se Mo Se Se Mo Se Se Mo Se Se Mo Se Se Mo Se Se Mo Se Se Mo Se Se Mo Se Se Mo Se Se Mo Se Se Mo Se Se Mo Se Se Mo Se Se Mo Se Se Mo Se Se Mo Se Se Mo Se", "substrate_atoms": 140, "positions_from_the_learned_potential_A": [[-10.43, -1.2, 7.82], [-9.14, -2.95, 8.34], [-8.39, -1.95, 8.34], [-7.06, -3.72, 9.05], [-8.91, -2.35, 10.6], [-8.69, -0.28, 11.33], [-10.82, -3.13, 11.33], [-10.6, -1.07, 12.04], [-7.31, -3.54, 13.58], [-11.1, -1.48, 14.29], [-10.35, -0.48, 14.29], [-9.0, -2.27, 15.0], [-10.85, -0.89, 16.55], [-9.5, -2.68, 17.26], [-8.75, -1.68, 17.26], [-7.4, -3.47, 17.97], [-9.25, -2.09, 19.52], [-9.03, -0.03, 20.24], [-11.16, -2.88, 20.24], [-10.94, -0.82, 20.95], [-7.65, -3.29, 22.5], [-11.44, -1.23, 23.19], [-5.55, -4.08, 23.19], [-9.34, -2.02, 23.93], [-6.04, -4.5, 25.5], [-9.85, -2.42, 26.15], [-9.1, -1.42, 26.16], [-7.79, -3.18, 26.8], [-6.42, -1.2, 7.82], [-5.12, -2.95, 8.34], [-4.37, -1.95, 8.34], [-8.19, 0.13, 9.05], [-4.89, -2.35, 10.6], [-4.68, -0.28, 11.33], [-6.81, -3.13, 11.33], [-6.59, -1.07, 12.04], [-8.43, 0.31, 13.58], [-7.09, -1.48, 14.29], [-6.34, -0.48, 14.29], [-4.99, -2.27, 15.0], [-6.84, -0.89, 16.55], [-5.49, -2.68, 17.26], [-4.74, -1.68, 17.26], [-8.53, 0.38, 17.97], [-5.24, -2.09, 19.52], [-5.02, -0.03, 20.24], [-7.15, -2.88, 20.24], [-6.93, -0.82, 20.95], [-8.77, 0.55, 22.5], [-7.43, -1.22, 23.19], [-6.67, -0.23, 23.19], [-5.33, -2.02, 23.94], [-7.16, -0.65, 25.51], [-5.84, -2.41, 26.18], [-5.09, -1.41, 26.17], [-8.92, 0.69, 26.79], [-2.41, -1.2, 7.82], [-6.25, 0.9, 8.34], [-5.5, 1.9, 8.34], [-4.18, 0.13, 9.05], [-6.02, 1.5, 10.6], [-0.66, -0.28, 11.33], [-7.94, 0.72, 11.33], [-2.58, -1.07, 12.04], [-4.42, 0.31, 13.58], [-3.08, -1.48, 14.29], [-2.32, -0.48, 14.29], [-6.12, 1.58, 15.0], [-2.82, -0.89, 16.55], [-6.61, 1.17, 17.26], [-5.86, 2.17, 17.26], [-4.52, 0.38, 17.97], [-6.36, 1.76, 19.52], [-1.0, -0.03, 20.24], [-8.28, 0.97, 20.24], [-2.92, -0.82, 20.95], [-4.76, 0.55, 22.5], [-3.42, -1.23, 23.19], [-2.66, -0.23, 23.19], [-6.45, 1.83, 23.93], [-3.15, -0.65, 25.49], [-6.97, 1.44, 26.17], [-6.21, 2.43, 26.14], [-4.9, 0.68, 26.77], [-13.32, -5.05, 7.82], [-2.24, 0.9, 8.34], [-11.27, -5.8, 8.34], [-9.95, -7.57, 9.05], [-2.01, 1.5, 10.6], [-11.57, -4.13, 11.33], [-3.93, 0.72, 11.33], [-13.48, -4.92, 12.04], [-0.41, 0.31, 13.58], [-4.2, 2.37, 14.29], [-13.23, -4.33, 14.29], [-2.1, 1.58, 15.0], [-13.73, -4.74, 16.55], [-2.6, 1.17, 17.26], [-11.64, -5.53, 17.26], [-10.29, -7.32, 17.97], [-2.35, 1.76, 19.52], [-11.91, -3.88, 20.24], [-4.27, 0.97, 20.24], [-13.83, -4.67, 20.95], [-0.75, 0.55, 22.5], [-4.54, 2.62, 23.19], [-13.57, -4.08, 23.19], [-2.44, 1.83, 23.93], [-14.06, -4.5, 25.5], [-2.95, 1.43, 26.14], [-11.99, -5.27, 26.18], [-0.9, 0.67, 26.77], [-9.31, -5.05, 7.82], [-13.15, -2.95, 8.34], [-12.4, -1.95, 8.34], [-11.07, -3.72, 9.05], [-12.92, -2.35, 10.6], [-7.56, -4.13, 11.33], [-9.7, -6.98, 11.33], [-9.47, -4.92, 12.04], [-11.32, -3.54, 13.58], [-9.97, -5.33, 14.29], [-9.22, -4.33, 14.29], [-7.88, -6.12, 15.0], [-9.72, -4.74, 16.55], [-8.37, -6.53, 17.26], [-7.62, -5.53, 17.26], [-11.41, -3.47, 17.97], [-8.12, -5.94, 19.52], [-7.9, -3.88, 20.24], [-10.04, -6.73, 20.24], [-9.82, -4.67, 20.95], [-11.66, -3.29, 22.5], [-10.31, -5.08, 23.19], [-9.56, -4.08, 23.19], [-8.21, -5.87, 23.94], [-10.05, -4.5, 25.5], [-8.73, -6.27, 26.17], [-7.98, -5.27, 26.18], [-11.82, -3.18, 26.79], [-3.92, 2.78, 52.66], [-5.82, 2.92, 51.02], [-3.92, 2.78, 49.37], [-5.84, 2.89, 46.08], [-3.94, 2.75, 44.43], [-5.84, 2.89, 42.78], [-3.94, 2.75, 39.52], [-5.84, 2.89, 37.87], [-3.94, 2.75, 36.22], [-5.85, 2.87, 32.95], [-3.95, 2.73, 31.31], [-5.85, 2.87, 29.67], [-7.01, 1.33, 52.66], [-3.77, -2.38, 51.02], [-7.01, 1.33, 49.37], [-3.79, -2.41, 46.08], [-7.03, 1.3, 44.43], [-3.79, -2.41, 42.78], [-7.03, 1.3, 39.52], [-3.8, -2.41, 37.87], [-7.03, 1.3, 36.22], [-3.81, -2.43, 32.95], [-7.04, 1.28, 31.31], [-3.8, -2.43, 29.67], [-10.09, -0.11, 52.66], [-6.86, -3.82, 51.02], [-10.1, -0.11, 49.37], [-6.88, -3.85, 46.08], [-10.12, -0.14, 44.43], [-6.88, -3.85, 42.78], [-10.12, -0.14, 39.52], [-6.88, -3.85, 37.87], [-10.12, -0.14, 36.22], [-6.9, -3.87, 32.95], [-10.13, -0.16, 31.31], [-6.9, -3.87, 29.67], [-8.04, -5.41, 52.66], [-9.95, -5.27, 51.02], [-8.05, -5.41, 49.37], [-9.97, -5.3, 46.08], [-8.07, -5.43, 44.43], [-9.97, -5.29, 42.78], [-8.07, -5.44, 39.52], [-9.97, -5.29, 37.87], [-8.07, -5.44, 36.22], [-9.98, -5.32, 32.96], [-8.08, -5.46, 31.31], [-9.98, -5.32, 29.67], [-1.35, 0.85, 52.66], [-3.25, 0.99, 51.02], [-1.35, 0.85, 49.37], [-3.27, 0.96, 46.08], [-1.37, 0.82, 44.43], [-3.28, 0.96, 42.78], [-1.37, 0.82, 39.52], [-3.28, 0.96, 37.87], [-1.37, 0.82, 36.22], [-3.29, 0.94, 32.95], [-1.39, 0.8, 31.32], [-3.29, 0.93, 29.68], [-4.44, -0.59, 52.66], [-6.34, -0.45, 51.02], [-4.44, -0.59, 49.37], [-6.36, -0.48, 46.08], [-4.46, -0.62, 44.43], [-6.36, -0.48, 42.78], [-4.46, -0.62, 39.52], [-6.36, -0.48, 37.87], [-4.46, -0.62, 36.22], [-6.37, -0.5, 32.96], [-4.48, -0.65, 31.31], [-6.38, -0.5, 29.67], [-7.52, -2.04, 52.66], [-9.43, -1.9, 51.02], [-7.53, -2.04, 49.37], [-9.45, -1.93, 46.08], [-7.55, -2.07, 44.43], [-9.45, -1.93, 42.78], [-7.55, -2.07, 39.52], [-9.45, -1.93, 37.87], [-7.55, -2.07, 36.22], [-9.46, -1.95, 32.96], [-7.56, -2.08, 31.32], [-9.46, -1.95, 29.69], [-10.61, -3.48, 52.66], [-12.52, -3.34, 51.02], [-10.61, -3.48, 49.37], [-12.54, -3.37, 46.08], [-10.64, -3.51, 44.43], [-12.54, -3.37, 42.78], [-10.64, -3.51, 39.52], [-12.54, -3.37, 37.87], [-10.64, -3.51, 36.22], [-12.55, -3.39, 32.95], [-10.65, -3.53, 31.32], [-12.55, -3.39, 29.67]], "relaxed_positions_A": [[-10.43, -1.2, 7.82], [-9.14, -2.95, 8.34], [-8.39, -1.95, 8.34], [-7.06, -3.72, 9.05], [-8.91, -2.35, 10.6], [-8.69, -0.28, 11.33], [-10.82, -3.13, 11.33], [-10.6, -1.07, 12.04], [-7.31, -3.54, 13.58], [-11.1, -1.48, 14.29], [-10.35, -0.48, 14.29], [-9.0, -2.27, 15.0], [-10.85, -0.89, 16.55], [-9.5, -2.68, 17.26], [-8.75, -1.68, 17.26], [-7.4, -3.47, 17.97], [-9.25, -2.09, 19.52], [-9.03, -0.03, 20.24], [-11.16, -2.88, 20.24], [-10.94, -0.82, 20.95], [-7.65, -3.29, 22.51], [-11.44, -1.23, 23.21], [-5.55, -4.08, 23.21], [-9.34, -2.02, 23.93], [-6.04, -4.49, 25.49], [-9.84, -2.43, 26.2], [-9.09, -1.42, 26.2], [-7.77, -3.2, 26.76], [-6.42, -1.2, 7.82], [-5.12, -2.95, 8.34], [-4.37, -1.95, 8.34], [-8.19, 0.13, 9.05], [-4.89, -2.35, 10.6], [-4.68, -0.28, 11.33], [-6.81, -3.13, 11.33], [-6.59, -1.07, 12.04], [-8.43, 0.31, 13.58], [-7.09, -1.48, 14.29], [-6.34, -0.48, 14.29], [-4.99, -2.27, 15.0], [-6.84, -0.89, 16.55], [-5.49, -2.68, 17.26], [-4.74, -1.68, 17.26], [-8.53, 0.38, 17.97], [-5.24, -2.09, 19.52], [-5.02, -0.03, 20.24], [-7.15, -2.88, 20.24], [-6.93, -0.82, 20.95], [-8.78, 0.56, 22.51], [-7.43, -1.23, 23.21], [-6.68, -0.23, 23.21], [-5.33, -2.02, 23.93], [-7.17, -0.64, 25.5], [-5.83, -2.42, 26.2], [-5.08, -1.42, 26.2], [-8.9, 0.67, 26.77], [-2.41, -1.2, 7.82], [-6.25, 0.9, 8.34], [-5.5, 1.9, 8.34], [-4.18, 0.13, 9.05], [-6.02, 1.5, 10.6], [-0.66, -0.28, 11.33], [-7.94, 0.72, 11.33], [-2.58, -1.07, 12.04], [-4.42, 0.31, 13.58], [-3.08, -1.48, 14.29], [-2.32, -0.48, 14.29], [-6.12, 1.58, 15.0], [-2.82, -0.89, 16.55], [-6.61, 1.17, 17.26], [-5.86, 2.17, 17.26], [-4.52, 0.38, 17.97], [-6.36, 1.76, 19.52], [-1.0, -0.03, 20.24], [-8.28, 0.97, 20.24], [-2.92, -0.82, 20.95], [-4.77, 0.56, 22.5], [-3.42, -1.23, 23.21], [-2.67, -0.23, 23.21], [-6.46, 1.83, 23.93], [-3.15, -0.65, 25.49], [-6.96, 1.43, 26.21], [-6.2, 2.42, 26.18], [-4.89, 0.66, 26.74], [-13.32, -5.05, 7.82], [-2.24, 0.9, 8.34], [-11.27, -5.8, 8.34], [-9.95, -7.57, 9.05], [-2.01, 1.5, 10.6], [-11.57, -4.13, 11.33], [-3.93, 0.72, 11.33], [-13.48, -4.92, 12.04], [-0.41, 0.31, 13.58], [-4.2, 2.37, 14.29], [-13.23, -4.33, 14.29], [-2.1, 1.58, 15.0], [-13.73, -4.74, 16.55], [-2.6, 1.17, 17.26], [-11.64, -5.53, 17.26], [-10.29, -7.32, 17.97], [-2.35, 1.76, 19.52], [-11.91, -3.88, 20.24], [-4.27, 0.97, 20.24], [-13.83, -4.67, 20.95], [-0.75, 0.57, 22.5], [-4.54, 2.62, 23.21], [-13.58, -4.08, 23.21], [-2.44, 1.83, 23.93], [-14.06, -4.49, 25.49], [-2.94, 1.42, 26.18], [-11.98, -5.27, 26.21], [-0.88, 0.65, 26.74], [-9.31, -5.05, 7.82], [-13.15, -2.95, 8.34], [-12.4, -1.95, 8.34], [-11.07, -3.72, 9.05], [-12.92, -2.35, 10.6], [-7.56, -4.13, 11.33], [-9.7, -6.98, 11.33], [-9.47, -4.92, 12.04], [-11.32, -3.54, 13.58], [-9.97, -5.33, 14.29], [-9.22, -4.33, 14.29], [-7.88, -6.12, 15.0], [-9.72, -4.74, 16.55], [-8.37, -6.53, 17.26], [-7.62, -5.53, 17.26], [-11.41, -3.47, 17.97], [-8.12, -5.94, 19.52], [-7.9, -3.88, 20.24], [-10.04, -6.73, 20.24], [-9.82, -4.67, 20.95], [-11.66, -3.28, 22.51], [-10.31, -5.08, 23.21], [-9.57, -4.08, 23.21], [-8.22, -5.87, 23.93], [-10.05, -4.49, 25.5], [-8.72, -6.27, 26.21], [-7.97, -5.28, 26.2], [-11.8, -3.19, 26.77], [-3.9, 2.8, 52.62], [-5.8, 2.94, 50.97], [-3.9, 2.8, 49.33], [-5.83, 2.91, 46.04], [-3.93, 2.77, 44.39], [-5.83, 2.91, 42.74], [-3.93, 2.77, 39.48], [-5.83, 2.91, 37.83], [-3.93, 2.77, 36.18], [-5.86, 2.87, 32.95], [-3.96, 2.73, 31.31], [-5.86, 2.87, 29.66], [-6.99, 1.35, 52.62], [-3.76, -2.36, 50.97], [-6.99, 1.35, 49.33], [-3.78, -2.39, 46.04], [-7.02, 1.33, 44.39], [-3.78, -2.39, 42.74], [-7.02, 1.32, 39.48], [-3.78, -2.39, 37.83], [-7.02, 1.32, 36.18], [-3.81, -2.43, 32.95], [-7.04, 1.28, 31.31], [-3.81, -2.43, 29.66], [-10.08, -0.09, 52.62], [-6.84, -3.8, 50.97], [-10.08, -0.09, 49.33], [-6.87, -3.83, 46.04], [-10.1, -0.12, 44.39], [-6.87, -3.83, 42.74], [-10.1, -0.12, 39.48], [-6.87, -3.83, 37.83], [-10.1, -0.12, 36.18], [-6.9, -3.87, 32.95], [-10.14, -0.16, 31.31], [-6.9, -3.87, 29.66], [-8.03, -5.39, 52.62], [-9.93, -5.25, 50.97], [-8.03, -5.39, 49.33], [-9.95, -5.27, 46.04], [-8.05, -5.41, 44.39], [-9.96, -5.27, 42.74], [-8.05, -5.41, 39.48], [-9.96, -5.27, 37.83], [-8.05, -5.41, 36.18], [-9.98, -5.32, 32.95], [-8.09, -5.46, 31.3], [-9.99, -5.31, 29.66], [-1.33, 0.87, 52.62], [-3.24, 1.01, 50.97], [-1.33, 0.87, 49.33], [-3.26, 0.98, 46.04], [-1.36, 0.84, 44.39], [-3.26, 0.98, 42.74], [-1.36, 0.84, 39.48], [-3.26, 0.98, 37.83], [-1.36, 0.84, 36.18], [-3.29, 0.94, 32.95], [-1.39, 0.8, 31.31], [-3.3, 0.93, 29.67], [-4.42, -0.57, 52.62], [-6.32, -0.43, 50.97], [-4.42, -0.57, 49.33], [-6.35, -0.46, 46.04], [-4.45, -0.6, 44.39], [-6.35, -0.46, 42.74], [-4.45, -0.6, 39.48], [-6.35, -0.46, 37.83], [-4.45, -0.6, 36.18], [-6.38, -0.5, 32.95], [-4.48, -0.65, 31.31], [-6.38, -0.5, 29.66], [-7.51, -2.02, 52.62], [-9.41, -1.88, 50.97], [-7.51, -2.02, 49.33], [-9.43, -1.91, 46.04], [-7.53, -2.04, 44.39], [-9.44, -1.9, 42.74], [-7.54, -2.04, 39.48], [-9.44, -1.9, 37.83], [-7.53, -2.04, 36.18], [-9.47, -1.94, 32.96], [-7.57, -2.08, 31.31], [-9.47, -1.95, 29.68], [-10.6, -3.46, 52.62], [-12.5, -3.32, 50.97], [-10.6, -3.46, 49.33], [-12.52, -3.35, 46.04], [-10.62, -3.49, 44.39], [-12.52, -3.35, 42.74], [-10.62, -3.49, 39.48], [-12.52, -3.35, 37.83], [-10.62, -3.49, 36.18], [-12.56, -3.39, 32.95], [-10.65, -3.53, 31.31], [-12.55, -3.39, 29.66]], "largest_force_eV_per_A": 0.05}, "run_times": ["structure search with the learned potential PET-MAD and D3 (236 atoms): 580 s on 16 vCPUs (AMD EPYC).", "r²SCAN+rVV10 potentials and edges of a bulk crystal in our DFT code, 2 runs (4 to 6 atoms): 5 s each on 16 vCPUs (AMD EPYC).", "HSE06 band edges of a bulk crystal in our DFT code, 2 runs (4 to 6 atoms): 4 to 9 s each on 16 vCPUs (AMD EPYC).", "r²SCAN+rVV10 relaxation of a slab in our DFT code, 3 runs (96 to 236 atoms): 96 to 1,194 s each on 16 vCPUs (Intel Xeon).", "r²SCAN+rVV10 single point of a slab in our DFT code, 3 runs (96 to 236 atoms): 116 to 582 s each on 16 vCPUs (Intel Xeon)."]}